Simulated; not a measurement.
{"formula": "Sc2Pd5Cu", "space_group": "Pbam", "property": "Bader charges", "method": {"name": "r²SCAN, with Bader's analysis of the density", "program": "our DFT code", "known_error": "In our tests on over 100 crystals, our DFT code's and VASP's mean charges of an element differed by 0.01 e in the median, and by about 0.3 e at most, in perchlorates, where our DFT code's match a calculation with all the electrons."}, "notes": ["A Bader charge is not an oxidation state: in a salt it's usually smaller, and in an alloy it also counts how the atoms share the space.", "Our own script averages the atoms' charges, and gives any maximum of the density on a bond between two like atoms of a non-metal or metalloid to those atoms.", "Electrons between the atoms, as in an electride, count as an atom's unless the density has a maximum there."], "structure": {"cell": {"a": 5.549, "b": 11.045, "c": 3.99}, "sites": [["Sc", "4g", 0.2257, 0.13, 0], ["Pd", "2b", 0, 0, 0.5], ["Pd", "4g", 0.2228, 0.3835, 0], ["Pd", "4h", 0.0282, 0.7456, 0.5], ["Cu", "2d", 0, 0.5, 0.5]], "relaxed_in": "r²SCAN", "starting_structure": "a guess, made by putting other elements into another crystal's structure, and relaxing or resizing it with learned potentials"}, "values": {"mean_charges_e": {"Sc": 1.64, "Pd": -0.64, "Cu": -0.08}, "mean_basin_volumes_Å3": {"Sc": 9.8, "Pd": 17.9, "Cu": 13.2}}, "ground_state": {"method": "r²SCAN", "program": "our DFT code", "energy_above_hull_meV_per_atom": 0, "magnetic_order": "none"}, "run_times": {"this_property": ["Our DFT code, r²SCAN single point with Bader charges (16 atoms, 378 k-points): 41 s on 16 vCPUs (Intel Xeon)."]}}